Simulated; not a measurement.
{"reaction": "Ta(CH3)3Cl2 + SiHCl → Ta(SiHCl2)(CH3)3Cl", "what": "Insertion in the gas: SiHCl inserts into the Ta–Cl bond.", "about": "One reaction of two uncharged molecules in the gas. The first is a precursor for atomic layer or chemical vapour deposition, a fragment of one or the product of its earlier exchanges, and the other a co-reactant, etchant, by-product or radical that it may meet. Such reactions run where doses overlap, and are only analogues of those on a surface. The reaction was listed by rule, so the same pair may react faster in another way, and its molecules may never have been made. Each is taken as a monomer, though some, such as BH3 and many of Al's, dimerise. Formulas show which atoms are joined, and no multiple bonds.", "method": {"program": "PySCF 2.15.1, in Gaussian basis sets with density fitting. Elements beyond Kr have scalar-relativistic core potentials, and lighter ones no relativity.", "search": "The learned potential OrbMol-v2 searched each molecule's shapes, conformers and spins. It sought the path from random guesses with the bonds half made, and by drawing the free molecules together, and followed each saddle down on both sides. Isomers of one complex are taken to interconvert freely.", "structures": "The lowest few forms of each molecule and the lowest path's saddles were relaxed in ωB97X-D3(BJ), in def2-TZVP with def2-SVP on C and H. So were that path's intermediates, and the reactants' complex and the deepest one where the potential binds them by over 34 kJ/mol, in one whole spin. That functional also gave the harmonic vibrations (by finite differences), the dipoles, the Mayer bond orders and the Hirshfeld charges, whose free atoms are spherical, spin-restricted Hartree–Fock ones.", "energies": "Single points on those structures in def2-TZVPD, with no counterpoise correction. ωB97M-V is the main method, and each molecule has the spin that is lowest in it. Open shells are unrestricted, and so is a singlet saddle, pair's complex or molecule with a partly filled d shell, where ωB97X-D3(BJ) finds that lower. Those states were tested for stability only in that functional, from which the others start. The d⁰ molecules of Cr, Ru and Os were tested too, unless a doubt says otherwise, but are taken as open shells only where all four functionals prefer that by 8 kJ/mol or more, since exact exchange favours it. Other singlet molecules are restricted and untested. r²SCAN has no exact exchange, and usually puts barriers too low. Spin–orbit coupling is left out, but for the levels of free O, OH and halogen atoms, which are from separate first-order PBE0 runs in our DFT code.", "CCSD(T)": "On restricted Hartree–Fock orbitals with a frozen core, in def2-TZVPP, plus MP2's change on going to def2-QZVPP. It isn't extrapolated to a complete basis. Transition metals' outer s and p shells, and the d shells of Ga to Br and In to I, are correlated in these valence bases with no counterpoise correction, which overbinds their saddles and complexes (by up to 26 kJ/mol, or 39%, in a few tests in MP2).", "thermal_terms": "Ideal gases at 1 bar, of rigid rotors with unscaled harmonic vibrations, each in one conformer. The entropy of modes under about 100 cm⁻¹ is damped by Grimme's formula. All the methods share these terms.", "rates": "Transition-state theory from the free reactants over each saddle, with Eckart's tunnelling. That is in series with their meeting, as hard spheres 5 Å across, and with the products' parting, by detailed balance with such a meeting (or for a single product, with its falling apart at kT/h). They're forward rates, in the limit of high pressure, with any complex in a steady state. An error of 10 kJ/mol changes one eightfold at 300 °C. The shared entropies' error can be tenfold too, and isn't in the spread."}, "known_errors": ["Against measurements on small molecules, ωB97M-V missed three of our five marks. Its reaction enthalpies are off by 7 kJ/mol on average (8%) in 27 cases with no transition metal, which passed, and by 20 (24%) in 14 with one, which missed. Its 16 rates of abstraction are off threefold on average, which passed. Its 12 other rates are off twentyfold, and their changes between like cases by 106%, which missed. The worst are its only two of transition metals: Ti(NMe2)4 with NH3 is ten million times too slow, for no known reason, and Fe(CO)4 with H2, which changes spin, 20,000 times too fast. Its 20 activation energies are off by 7 kJ/mol (42%), which missed. In that order CCSD(T), which lacks that Ti case, is off by 6%, 16%, elevenfold, eightfold and 21%. Four more cases have no calculated rate. Nearly all the rates are of silanes and germanes, and none is of Mo, W, Ru, Rh or Ir, nor of an exchange between centres, a silylation, an addition to an oxo or a transfer of O.", "In 47 random cases with a rate, most of them small, a separate search from other random starts gave one over ten times higher in 1 (2%), by 300,000 times, and over ten times lower in 2.", "DFT refines only the potential's lowest saddle for a stage, unless that fails. "], "molecules": {"Ta(CH3)3Cl2": {"spin": "singlet", "reacting_bonds": ["Ta–Cl 2.33 Å, order 1.11"], "charges_e": ["Ta +0.68"], "dipole_D": 0.05, "symmetry_number": 6}, "SiHCl": {"spin": "singlet", "dipole_D": 1.05, "symmetry_number": 1}, "Ta(SiHCl2)(CH3)3Cl": {"spin": "singlet", "reacting_bonds": ["Ta–Si 2.56 Å, order 0.95", "Si–Cl 2.07 Å, order 1.12"], "charges_e": ["Ta +0.58", "Si +0.20"], "dipole_D": 3.27, "symmetry_number": 1}}, "the_parted_bond_in_the_product": "Ta–Cl 4.05 Å, order 0.02", "reaction_enthalpy_at_298_K_kJ_mol": {"ωB97M-V": -119.2, "PW6B95-D3(BJ)": -127.6, "PBE0-D3(BJ)": -139.6, "r²SCAN-D4": -134.0, "CCSD(T)": -118.2, "range": "21.4 kJ/mol, 17% of their mean size", "signs": "agree"}, "of_which_zero_point_kJ_mol": 11.0, "reaction_entropy_at_298_K_J_mol_K": -168.3, "ωB97M-V_reaction_free_energy_at_1_bar_kJ_mol": {"100 °C": -56.4, "200 °C": -39.7, "300 °C": -23.2, "400 °C": -7.0}, "paths": [{"whole_spin": "singlet", "tries": 64, "path": "The lowest found. A lower one may exist.", "stages": [{"no_barrier": "On the potential the free reactants can fall together into the product with no barrier. ωB97X-D3(BJ) single points at 19 places on that approach, from +2 to -168 kJ/mol over those molecules in their lowest spins, show none over 4 kJ/mol, though one between two of them wouldn't show, and that functional and basis tend to bind more than ωB97M-V does."}], "lowest_complexes_found": [{"what": "the reactants' complex", "enthalpy_over_the_free_reactants_at_298_K_kJ_mol": {"ωB97M-V": -73.0, "PW6B95-D3(BJ)": -85.5, "PBE0-D3(BJ)": -88.8, "r²SCAN-D4": -84.3, "range": "15.8 kJ/mol, 19% of their mean size", "signs": "agree"}, "entropy_at_298_K_J_mol_K": -176.0, "parting": ["Ta–Cl 2.52 Å, order 0.57"], "forming": ["Ta–Si 3.20 Å, order 0.21", "Si–Cl 2.29 Å, order 0.69"], "other_bonds_between_the_two": ["Ta–H 1.97 Å, order 0.35"], "charge_on_the_first_reactants_atoms_e": 0.08}]}], "rates": {"no_saddle": "The methods enter only by the reaction's free energy, so their agreement says nothing of the rate's error.", "°C": [100, 200, 300, 400], "log10_rate_constant_cm3_per_molecule_and_s": {"hard spheres": [-9.5, -9.5, -9.4, -9.4]}, "ωB97M-V_log10_chance_per_collision": [0.0, 0.0, 0.0, 0.0], "ωB97M-V_limited_at_300_°C_by": "the reactants' meeting, so this is only a ceiling, and the need to line up can make the real rate far lower"}, "doubts": ["A single product has to lose its energy in collisions, so at a reactor's low pressure the rate can be far lower, or the product may fall apart in another way."], "run_times": ["search over shapes, conformers and spins, with the learned potential OrbMol-v2, 3 runs (3 to 18 atoms): 14 to 50 s each on 4 vCPUs (AMD EPYC, Intel Xeon).", "ωB97X-D3(BJ) relaxations and vibrations, and single points in four functionals, in PySCF, 2 runs (15 to 18 atoms): 556 to 2,235 s each on 8 vCPUs (AMD EPYC).", "ωB97X-D3(BJ) relaxations and vibrations, and single points in four functionals, in PySCF (3 atoms): 33 s on 4 vCPUs (AMD EPYC).", "search for a reaction's path, with the learned potential OrbMol-v2 (18 atoms): 391 s on 16 vCPUs (AMD EPYC).", "ωB97X-D3(BJ) single points along a path, in PySCF (18 atoms): 394 s on 8 vCPUs (AMD EPYC).", "ωB97X-D3(BJ) relaxation of a complex, its vibrations, and single points in four functionals, in PySCF (18 atoms): 1,711 s on 8 vCPUs (Intel Xeon).", "CCSD(T) in a triple-zeta basis, and MP2 in that and a quadruple-zeta one, in PySCF (15 atoms): 2,307 s on 16 vCPUs (AMD EPYC).", "CCSD(T) in a triple-zeta basis, and MP2 in that and a quadruple-zeta one, in PySCF (3 atoms): 40 s on 4 vCPUs (AMD EPYC).", "CCSD(T) in a triple-zeta basis, and MP2 in that and a quadruple-zeta one, in PySCF (18 atoms): 7,188 s on 32 vCPUs (AMD EPYC)."]}